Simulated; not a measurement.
{"film": "amorphous In–Ga–Zn oxide (In:Ga:Zn = 5:1:3)", "defect": "one F in place of an O", "series": "F atoms in place of O in amorphous In–Ga–Zn oxide (In:Ga:Zn = 5:1:3), from site to site", "method": "Plane-wave PAW DFT in our DFT code, at the one k-point (¼, ¼, ¼) and at the film's own fixed lattice. r²SCAN found the structures, with the middle of a smooth cutoff at 330 eV in the searches and then at 540 eV. HSE06, DD-PBE0 and HISS are single points at those structures, at 510 eV. DD-PBE0 has 1/ε∞ = 0.255 of exact exchange, by the film's calculated ε∞, and HISS is a double range-separated hybrid. An even number of electrons was relaxed without spin, and then tested for a lower magnetic state in r²SCAN, but not in the hybrids. \"HSE06, relaxed\" is no single point, but has each structure converged again in HSE06. At each charge DFT relaxed starting structures about the site. Where a first round of those gave a form of the wanted sort, with an even number of electrons, a learned potential proposed more. The lowest form of that sort was taken, which needn't be the lowest in the cell. Where hops were searched, it then settled, step by step, into any lower minimum that it reaches with its charge kept, either over less than 0.2 eV or, if that minimum is no hop away, by a way no higher than its lowest hop. The film wasn't annealed about it. At +1 it's the ion F⁻ at the chosen O's site, or within 2.5 Å of it. At −1, r²SCAN searched for a form that traps two further electrons on metals, of which one lies within 4.2 Å of that site or of the ion. Where there is none, or the level (+1/−1) lies over the conduction edge, it's a shallow donor as far as this search shows, and any such trap is at most metastable. Its starts had the ion at or beside its site, so that form and level are for an ion that has had no time to diffuse away. Parting into a neutral vacancy and a distant ion is often lower, and is estimated apart, where both were calculated. That adds the vacancy's formation energy to that of the added ion that is its cell's lowest in r²SCAN, with no interaction or barrier. Charge 0 wasn't searched, since all three traps of one electron that we tested gave it to the band in a larger cell. A hop moves the defect by over 1.5 Å, or changes which anions are bonded to each other. It keeps its charge all the way, and in r²SCAN has a barrier back of at least 0.15 eV. Ways on which the charge leaves for a band weren't aimed at, and don't count. A move of under 2.5 Å counts only if the ion both loses a metal and gains one. Changing places with an O was hardly searched. A hop may only cross the void that it's in, and leaving that can take several times as much, so the lowest doesn't show how mobile it is. Its hops were aimed at places between the film's atoms. Most leave its own site vacant, though an O may move in. Those by way of a second vacancy, which may be far lower, weren't searched. A hop's barrier is r²SCAN's highest saddle over the start, with no zero-point energy or correction for images. Where it has several, those within 0.1 eV of that one were tested too, and some lower ones, as where its prefactor is large. Its rate adds the waiting time over any of them that lengthens the wait by a quarter or more in some method. An untested one may still be the slowest. A rate is along that one way, and counts no time in any minimum but the start. A hop's end may fall further. A single hop may be undone, so these aren't the activation energies of diffusion. Climbing-image nudged elastic bands (NEBs) ran towards the likeliest neighbouring minima. A saddle was sought at each hump, and any that converged was relaxed down both sides, until saddles, or NEBs with no hump, joined the two ends, or a few rounds had run. The lowest hops found are given, with each sort of end in turn. Rates are from harmonic transition-state theory with quantum modes and no thermal expansion, times Skodje and Truhlar's tunnelling factor for a parabolic barrier. A prefactor is one saddle's rate divided by exp(−barrier/kT), so it includes the zero-point energy, which the barrier leaves out. Every method's rate has r²SCAN's prefactor, in which any other mode within 15 cm⁻¹ of zero counts as 15. The modes are the whole cell's, at the lower cutoff. Structures and charges are r²SCAN's. A way that was still unjoined after a few rounds of NEBs was dropped, unless those put it under every joined hop, in which case more were run. In, Ga and Zn count as bonded to O, F or N within 2.65, 2.35 and 2.5 Å, and to Cl within 0.35 more. Two anions are bonded within 2.1 Å, or 2.3 with Cl. A metal's count of O leaves out an added O₂. Its bond to O is broken or made if it passes that length by 0.15 Å on both sides.", "film's_making": "The film is modelled by 6 cubic, periodic and stoichiometric cells of 168 atoms, with no surface and no hydrogen of their own. A learned potential cooled each from a melt, at 10 K/ps from 1,900 to 700 K, at no pressure. 2 more of this film's cells were dropped for beginning to crystallise. r²SCAN relaxed the cells to zero pressure, though a cube keeps a shear stress of about 1 GPa, and aged them: it put a vacancy (neutral, and +2) or a proton at each O, or a hydride beside each metal atom, relaxed, undid that and relaxed again, and kept any form that was over 0.04 eV lower with no O–O or metal–metal bond. A wider search can still find lower ones. A sputtered or ALD film isn't made so, and its structure may differ.", "known_errors": "At 14 sites of seven such defects in two compositions, r²SCAN's search was repeated with about twice the starts and paths. Two, of F and Cl in an O's place, found lower starts and hadn't ended. Of the others' 14 lowest barriers, eight stayed within 0.05 eV, and six fell, by 3 to 23%, so a lower hop is often missed. Converged again in cells four times as large, in r²SCAN at the lower cutoff, 13 barriers moved by 0.06 eV (root mean square; 4% of their mean), and one of them by about 20%. Another, which moves 26 atoms, didn't converge there. At the same structures, 94 r²SCAN barriers, none of them O₂'s, differed in VASP by 0.05 eV (root mean square; 4% of their mean), and the oxide ion's by 9%. Against the RPA at the same structures, 131 barriers of F, Cl, N₂ and the oxide ion differed by 8% in r²SCAN, 4% in HSE06, 5% in DD-PBE0 and 14% in HISS (root mean squares, over their mean of 1.3 eV). These defects' prefactors weren't tested, and nor was the harmonic approximation.", "lab_check": "We know of no measured barrier or rate that is surely this defect's, so these values are unchecked.", "cell": {"atoms": "In40 Ga8 Zn24 O96", "side_Å": 12.97, "film's_density_g/cm³": 6.31}, "site": "cell 5, site 83 (InGaZn), an O that was chosen at random, apart from its cell's others", "charges": [{"charge": "+1", "start": {"it_is": "a fluoride ion", "its_anions": [{"atom": "F", "its_metals_(and_how_many_O_each_has)": "Ga at 1.89 Å (3 O), Zn at 2.03 Å (3 O), In at 2.32 Å (5 O)", "Bader_charge_e": -0.8}]}, "search": "18 relaxations at neighbouring places, 8 NEBs and 11 saddles, some of which may be the same", "hops": [{"hop": "F moves to another place", "its_move_Å": 1.68, "its_metals": {"kept": "GaZn", "lost": "In", "gained": "In2"}, "from_its_site_at_the_start_and_the_end_Å": [0.1, 1.7], "an_O_ends_within_1_Å_of_where_it_was": false, "saddles_on_the_way": 2, "film's_change": {"furthest_move": "O by 1.70 Å", "move_over_0.5_Å": "8 O, 1 F, 1 In and 2 Zn", "bonds_broken": "4 In–O, 1 Ga–O and 4 Zn–O", "bonds_made": "1 In–O, 1 Ga–O and 2 Zn–O"}, "saddle": {"its_unstable_mode_moves_most": "O", "its_anions": [{"atom": "F", "its_metals_(and_how_many_O_each_has)": "Ga at 1.91 Å (4 O), Zn at 2.04 Å (4 O), In at 2.51 Å (4 O)", "Bader_charge_e": -0.81}], "moving_O's_metals": "Zn at 1.92 Å (4 O), In at 2.05 Å (4 O), Zn at 2.09 Å (5 O)", "atoms_within_3.5_Å_of_the_moving_O_xyz": "O 0.00 0.00 0.00; Zn 0.78 -1.74 -0.17; In 1.50 1.03 0.94; Zn -1.58 -0.83 -1.09; F 0.51 -0.60 2.57; In -1.94 0.65 1.94; O -0.22 -2.08 -1.90; O -2.92 -0.14 0.29; O 1.54 2.69 -0.36; O -0.44 -2.91 1.10; O -1.63 2.61 0.83; O 2.98 -0.24 1.35; Zn 1.20 2.00 -2.43", "imaginary_wavenumber_cm⁻¹": 50}, "end": {"it_is": "a fluoride ion", "its_anions": [{"atom": "F", "its_metals_(and_how_many_O_each_has)": "Ga at 2.12 Å (4 O), Zn at 2.28 Å (4 O), In at 2.30 Å (4 O), In at 2.46 Å (5 O)", "Bader_charge_e": -0.82}]}, "end_over_the_start_eV": {"r²SCAN": 0.26, "HSE06": 0.31, "DD-PBE0": 0.31, "HISS": 0.26}, "barrier_eV": {"r²SCAN": 0.49, "HSE06": 0.56, "DD-PBE0": 0.56, "HISS": 0.56}, "barrier's_range_across_methods": {"eV": 0.07, "percent_of_their_mean": 12}, "zero-point_change_eV": -0.02, "other_saddles_that_slow_it": [{"over_r²SCAN's_highest_eV": {"r²SCAN": -0.04, "HSE06": -0.1, "DD-PBE0": -0.1, "HISS": -0.13}, "imaginary_wavenumber_cm⁻¹": 74, "zero-point_change_eV": -0.01, "prefactor_THz": {"100 °C": 26.0, "250 °C": 29.0, "400 °C": 30.0}}], "rates": {"100 °C": {"prefactor_THz": 310.0, "log10_of_the_rate_per_second": {"r²SCAN": 7.1, "HSE06": 6.8, "DD-PBE0": 6.8, "HISS": 6.9}, "range_in_decades": 0.4}, "250 °C": {"prefactor_THz": 330.0, "log10_of_the_rate_per_second": {"r²SCAN": 9.0, "HSE06": 8.8, "DD-PBE0": 8.8, "HISS": 8.9}, "range_in_decades": 0.2}, "400 °C": {"prefactor_THz": 340.0, "log10_of_the_rate_per_second": {"r²SCAN": 10.0, "HSE06": 9.9, "DD-PBE0": 9.9, "HISS": 10.0}, "range_in_decades": 0.2}}, "notes": ["At the saddle, relaxing in HSE06 led to another structure, with a move of 0.6 Å, so that has no value.", "At the end, relaxing in HSE06 led to another structure, with a move of 0.9 Å, so that has no value.", "Its rates count the other saddle given too, while the barrier and the prefactor beside them are those of r²SCAN's highest alone. A height over it is from single points at both saddles, as the search left them, with spin tested only at a narrow gap."]}], "barriers_of_the_other_hops_that_were_found,_in_r²SCAN_at_the_lower_cutoff_eV": [1.76, 3.01, 3.02, 3.05]}], "note_on_the_runs": "A run of rough relaxations has up to four, with the time of all and the steps of the longest.", "run_times": ["rough r²SCAN relaxations of a search, in our DFT code, 5 runs (168 atoms): 327 to 1,833 s each on 4 vCPUs (AMD EPYC, Intel Xeon).", "rough r²SCAN bands, with their saddles and descents, in our DFT code, 8 runs (168 atoms): 301 to 5,158 s each on 4 vCPUs (AMD EPYC, Intel Xeon).", "r²SCAN saddle search and single point, in our DFT code (168 atoms): 372 s on 8 vCPUs (AMD EPYC 9755).", "single points in HSE06, DD-PBE0, HISS, with the search for lower states, in our DFT code (168 atoms): 39 s on one H100.", "HSE06 saddle search and single point, in our DFT code (168 atoms): 84 s on one H100.", "r²SCAN relaxation and single point, in our DFT code (168 atoms): 233 s on 8 vCPUs (AMD EPYC 9755).", "single points in HSE06, DD-PBE0, HISS, with the search for lower states, in our DFT code (168 atoms): 1,166 s on 16 vCPUs (Intel Xeon 6975P-C).", "HSE06 relaxation and single point, in our DFT code (168 atoms): 25 s on one H100.", "the whole cell's rough r²SCAN force constants, by finite differences, in our DFT code, 2 runs (168 atoms): 27,206 to 29,700 s each on 4 vCPUs (Intel Xeon).", "the whole cell's rough r²SCAN force constants, by finite differences, in our DFT code (168 atoms): 210 s on one H100.", "single points in r²SCAN, HSE06, DD-PBE0, HISS, with the search for lower states, in our DFT code, 2 runs (168 atoms): 43 s each on one H100."]}